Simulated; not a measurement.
{"formula": "Ba2Ga2O5", "space_group": "Imma", "property": "phonon spectrum", "method": {"name": "harmonic phonons by finite displacements in r²SCAN", "program": "Our DFT code for the forces and phonopy 4.13 for the interpolation, with our own scripts for the force constants and sums", "known_error": "In our tests of r²SCAN, 11 of 136 crystals with a measured structure had an imaginary mode, and in 7 crystals whose lowest mode was at 20i to 73i cm⁻¹, VASP's lay within 9 cm⁻¹ of it."}, "notes": ["The force constants are from frozen waves at 5 distinct wavevectors, on a superlattice that is at least 11 Å across.", "The LO–TO splitting is from Born charges and ε∞ found by perturbation theory in our DFT code with r²SCAN.", "The optical frequencies at Γ are without the shift of the longitudinal modes.", "The zone's boundary is listed only where a wave doubles the cell.", "The dispersion's lines are in the reciprocal axes of the conventional cell, and run from Γ up to the wave that doubles the primitive cell. A point with * is interpolated, which is least sure for the lowest branches, and can make a real mode imaginary. At ζ = 0 the longitudinal modes have their shift for that direction.", "A negative frequency is an imaginary one.", "Wavevectors q are in the reciprocal axes of the conventional cell. After ≡ comes the shortest equivalent one.", "The remaining notes are on the crystal's structure and ground state.", "The gap in r²SCAN is typically 20 to 30% too narrow, by our tests."], "caution": "Some of these results are doubtful; see the notes after them.", "structure": {"cell": {"a": 5.769, "b": 15.347, "c": 5.87}, "sites": [["Ba", "8h", 0, 0.1176, 0.5007], ["Ga", "4a", 0, 0, 0], ["Ga", "4e", 0, 0.25, 0.0579], ["O", "4c", 0.25, 0.25, 0.25], ["O", "8g", 0.25, 0.0073, 0.25], ["O", "8h", 0, 0.1392, 0.9424]], "relaxed_in": "r²SCAN", "starting_structure": "a guess, made by putting other elements into another crystal's structure, and relaxing or resizing it with learned potentials"}, "values": {"has_imaginary_modes": true, "most_imaginary_frequency_cm-1": -195, "most_imaginary_at": "q = (0, 0, 1) ≡ (0, 1, 0)", "highest_frequency_cm-1": 874, "optical_frequencies_at_gamma_cm-1": [-195, 64, 83, 95, 95, 100, 108, 109, 118, 127, 129, 132, 134, 144, 148, 155, 157, 159, 165, 166, 221, 225, 229, 231, 241, 249, 253, 259, 263, 278, 279, 288, 305, 305, 307, 315, 323, 327, 339, 348, 405, 420, 426, 437, 485, 582, 639, 648, 649, 767, 867], "highest_longitudinal_frequency_at_gamma_cm-1": 874, "frequencies_at_zone_boundary_cm-1": {"q = (0, 0, 1) ≡ (0, 1, 0)": [-195, 33, 58, 73, 78, 94, 97, 99, 99, 105, 108, 108, 117, 133, 135, 137, 140, 154, 157, 163, 163, 178, 191, 201, 225, 230, 230, 248, 249, 254, 263, 269, 271, 273, 288, 289, 310, 319, 325, 330, 342, 342, 382, 405, 427, 443, 468, 477, 612, 630, 646, 699, 767, 867], "q = (1/2, 0, 1/2)": [-16, 59, 66, 90, 95, 95, 97, 101, 105, 108, 110, 132, 134, 135, 136, 147, 149, 149, 153, 182, 185, 193, 205, 211, 221, 229, 238, 257, 257, 265, 274, 279, 291, 309, 311, 317, 338, 339, 347, 348, 379, 385, 386, 393, 422, 437, 440, 443, 604, 620, 634, 652, 837, 838], "q = (1/2, 1/2, 0)": [42, 42, 73, 73, 88, 88, 108, 108, 112, 112, 120, 120, 144, 144, 148, 148, 155, 155, 166, 166, 182, 182, 206, 206, 213, 213, 214, 214, 253, 253, 279, 279, 298, 298, 310, 310, 324, 324, 327, 327, 356, 356, 395, 395, 433, 433, 457, 457, 606, 606, 651, 651, 841, 841], "q = (0, 1/2, 1/2)": [50, 64, 69, 69, 80, 82, 98, 100, 108, 108, 112, 115, 122, 129, 133, 144, 146, 146, 155, 163, 166, 171, 195, 195, 197, 214, 229, 229, 254, 262, 263, 270, 290, 298, 300, 304, 322, 329, 332, 336, 346, 346, 378, 405, 427, 443, 468, 483, 601, 644, 649, 657, 767, 872]}, "dispersion_cm-1": {"(ζ, 0, 0)": {"ζ = 0": [-195, 0, 0, 0, 64, 83, 95, 95, 100, 108, 109, 118, 127, 129, 132, 144, 148, 148, 155, 157, 161, 165, 166, 221, 229, 231, 241, 249, 253, 259, 263, 278, 279, 289, 305, 305, 307, 315, 323, 327, 339, 348, 404, 420, 426, 437, 447, 485, 582, 639, 648, 649, 798, 867], "ζ = 1/2*": [26, 62, 68, 81, 81, 88, 101, 110, 111, 116, 118, 126, 141, 144, 144, 149, 151, 159, 162, 173, 180, 182, 203, 207, 211, 211, 218, 221, 239, 267, 272, 280, 291, 307, 308, 314, 317, 324, 328, 329, 355, 357, 390, 405, 421, 439, 456, 458, 598, 622, 633, 660, 840, 842], "ζ = 1": [-195, 33, 58, 73, 78, 94, 97, 99, 99, 105, 108, 108, 117, 133, 135, 137, 140, 154, 157, 163, 163, 178, 191, 201, 225, 230, 230, 248, 249, 254, 263, 269, 271, 273, 288, 289, 310, 319, 325, 330, 342, 342, 382, 405, 427, 443, 468, 477, 612, 630, 646, 699, 767, 867]}, "(0, ζ, 0)": {"ζ = 0": [-195, 0, 0, 0, 64, 83, 95, 100, 108, 109, 118, 127, 129, 132, 132, 134, 144, 148, 155, 159, 165, 166, 188, 221, 225, 229, 231, 241, 249, 253, 263, 263, 278, 279, 289, 305, 307, 315, 323, 327, 339, 348, 380, 405, 426, 437, 467, 485, 582, 648, 649, 697, 767, 867], "ζ = 1/2*": [-195, 18, 36, 54, 75, 83, 95, 99, 103, 108, 114, 117, 130, 132, 134, 136, 142, 150, 158, 160, 164, 166, 190, 212, 225, 227, 230, 249, 253, 254, 261, 267, 269, 275, 289, 300, 307, 318, 319, 335, 336, 347, 381, 405, 426, 440, 468, 481, 594, 643, 647, 698, 767, 867], "ζ = 7/12*": [-195, 22, 41, 62, 76, 81, 96, 99, 101, 108, 112, 117, 129, 131, 134, 137, 140, 151, 158, 163, 164, 167, 191, 209, 226, 227, 230, 249, 253, 255, 264, 264, 270, 274, 289, 298, 308, 319, 320, 334, 336, 346, 382, 405, 426, 441, 468, 480, 598, 640, 647, 699, 767, 867], "ζ = 1": [-195, 33, 58, 73, 78, 94, 97, 99, 99, 105, 108, 108, 117, 133, 135, 137, 140, 154, 157, 163, 163, 178, 191, 201, 225, 230, 230, 248, 249, 254, 263, 269, 271, 273, 288, 289, 310, 319, 325, 330, 342, 342, 382, 405, 427, 443, 468, 477, 612, 630, 646, 699, 767, 867]}, "(0, 0, ζ)": {"ζ = 0": [-195, 0, 0, 0, 64, 83, 95, 95, 100, 109, 109, 118, 127, 129, 132, 134, 145, 155, 157, 157, 159, 165, 168, 221, 225, 229, 241, 249, 253, 259, 263, 278, 279, 281, 304, 305, 307, 315, 323, 327, 339, 348, 405, 419, 420, 437, 452, 485, 618, 639, 648, 649, 767, 874], "ζ = 1/2*": [56, 63, 64, 73, 80, 82, 97, 106, 108, 108, 108, 117, 117, 131, 134, 139, 143, 146, 160, 166, 166, 170, 193, 199, 200, 204, 227, 242, 251, 254, 264, 276, 291, 292, 297, 310, 322, 329, 331, 336, 345, 346, 382, 397, 434, 440, 470, 480, 608, 633, 652, 659, 767, 872], "ζ = 1": [-195, 33, 58, 73, 78, 94, 97, 99, 99, 105, 108, 108, 117, 133, 135, 137, 140, 154, 157, 163, 163, 178, 191, 201, 225, 230, 230, 248, 249, 254, 263, 269, 271, 273, 288, 289, 310, 319, 325, 330, 342, 342, 382, 405, 427, 443, 468, 477, 612, 630, 646, 699, 767, 867]}}, "density_of_states": {"bin_width_cm-1": 50, "percent_of_modes": [3, 10, 18, 11, 9, 12, 12, 4, 7, 2, 0, 0, 5, 2, 0, 1, 1, 1], "percent_imaginary": 0.7}, "mean_frequency_cm-1": null, "zero_point_energy_meV_per_atom": null, "vibrational_entropy_J_per_K_mol_atoms": null, "isochoric_heat_capacity_J_per_K_mol_atoms": null}, "ground_state": {"method": "r²SCAN", "program": "our DFT code", "energy_above_hull_meV_per_atom": 100, "magnetic_order": "none"}, "notes_on_the_results": {"notes": ["There are imaginary modes at 3 of the 5 wavevectors that were calculated. The lowest calculated mode is 195i cm⁻¹ at the zone-boundary point q = (0, 0, 1) ≡ (0, 1, 0). It has 100% of its kinetic energy on O. O moves furthest. So the crystal would distort at 0 K, unless zero-point motion prevents it. Heat can make such a structure stable, which harmonic phonons can't show.", "The sums over the modes don't count as values, since they need every mode to be real. With every imaginary mode, which is 0.7% of all, taken as a real one of the same size, the sums over the zone give a mean frequency of 277 cm⁻¹, a zero-point energy of 51.4 meV per atom, and at 298 K an entropy of 25.9 and a heat capacity of 20.9 J/(K·mol of atoms). The lowest gap in the spectrum runs from 489 to 583 cm⁻¹.", "The remaining notes are on the crystal's structure and ground state.", "Learned potentials relaxed some other structures of this formula and put them higher, and DFT didn't calculate them, so one may still be lower."]}, "run_times": {"this_property": ["Our DFT code, r²SCAN single point (18 atoms, 120 k-points): 27 s on 4 vCPUs (AMD EPYC).", "Our DFT code, r²SCAN single point, 79 runs: from 15 s (18 atoms, 120 k-points) to 66 s (36 atoms, 60 k-points) on 16 vCPUs, summing to 42 min.", "Our DFT code, r²SCAN DFPT permittivity and Born charges with their ground state (18 atoms, 64 k-points, further k-points of its own for the field's response): 51 s on 16 vCPUs (AMD EPYC).", "phonopy, phonon spectrum and thermal properties from given force constants (18 atoms): 7 s on 4 vCPUs (AMD EPYC).", "phonopy, phonon density of states from given force constants (18 atoms): 4 s on 4 vCPUs (AMD EPYC).", "phonopy, phonon dispersion from given force constants (18 atoms): 2 s on 4 vCPUs (AMD EPYC).", "Together these used 11 vCPU-hours."]}}